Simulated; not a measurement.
{"film": "amorphous In–Ga oxide (In:Ga = 1:1)", "defect": "an oxygen vacancy", "series": "Oxygen vacancies in amorphous In–Ga oxide (In:Ga = 1:1), from site to site", "method": "Plane-wave PAW DFT in our DFT code, at the one k-point (¼, ¼, ¼) and at the film's own fixed lattice. r²SCAN found the structures, with the middle of a smooth cutoff at 330 eV in the searches and then at 540 eV. HSE06, DD-PBE0 and HISS are single points at those structures, at 510 eV. DD-PBE0 has 1/ε∞ = 0.275 of exact exchange, by the film's calculated ε∞, and HISS is a double range-separated hybrid. An even number of electrons was relaxed without spin, and then tested for a lower magnetic state in r²SCAN, but in the hybrids only at saddles with a narrow gap. \"HSE06, relaxed\" is no single point, but has each structure converged again in HSE06. At each charge DFT relaxed starting structures about the site, and for a full shell that stayed there a learned potential proposed more. The lowest form at the site was taken, which needn't be the lowest in the cell. Where hops were searched, it then settled, step by step, into any lower minimum that it reaches with its electrons kept, either over less than 0.2 eV or, if that minimum is no hop away, by a way no higher than its lowest hop. Values are for the settled form unless they say otherwise. A vacancy lies at that O site of the perfect film which is left over when all O are matched to those by the least movement, so it can move while trapped electrons stay on some of the same metals. An ionised one often settles at another site, and its main level then includes that move. Annealing, which wasn't done, would let an ionised one find lower sites and the glass close up further about it, and so raise its levels. A hop moves an O or H by over 1.5 Å to another site, or changes what an H is bonded to. It keeps any trapped electrons at every minimum and saddle on its way, and in r²SCAN has a barrier back of at least 0.15 eV. Its barrier is r²SCAN's highest saddle over the start, with no zero-point energy or correction for images. Where it has several, those within 0.1 eV of that one were tested too, and some lower ones, as where its prefactor is large. Its rate adds the waiting time over any of them that lengthens the wait by a quarter or more in some method. An untested one may still be the slowest. A rate is along that one way, and counts no time in any minimum but the start. A hop's end may fall further. A single hop may be undone, so these aren't the activation energies of diffusion. Climbing-image nudged elastic bands (NEBs) ran towards the likeliest neighbouring minima. A saddle was sought at each hump, and any that converged was relaxed down both sides, until saddles, or NEBs with no hump, joined the two ends, or a few rounds had run. The lowest hops found are given, with each sort of end in turn. Rates are from harmonic transition-state theory with quantum modes and no thermal expansion, times Skodje and Truhlar's tunnelling factor for a parabolic barrier. A prefactor is one saddle's rate divided by exp(−barrier/kT), so it includes the zero-point energy, which the barrier leaves out. Every method's rate has r²SCAN's prefactor, in which any other mode within 15 cm⁻¹ of zero counts as 15. The modes are the whole cell's, at the lower cutoff. Structures and charges are r²SCAN's. In, Ga and Zn count as bonded to O within 2.65, 2.35 and 2.5 Å, and to H within 2.45, 2.2 and 2.25. A bond to O is broken or made if it passes that by 0.15 Å on both sides. Coordinates are in Å from the O, the vacant site, the H or the middle of two H.", "film's_making": "The film is modelled by 8 cubic, periodic and stoichiometric cells of 180 atoms, with no surface and no hydrogen of their own. A learned potential cooled each from a melt, at 10 K/ps from 1,900 to 700 K, at no pressure. r²SCAN relaxed the cells to zero pressure, though a cube keeps a shear stress of about 1 GPa, and aged them: it put a vacancy (neutral, and +2) or a proton at each O, or a hydride beside each metal atom, relaxed, undid that and relaxed again, and kept any form that was over 0.04 eV lower with no O–O or metal–metal bond. A wider search can still find lower ones. A sputtered or ALD film isn't made so, and its structure may differ.", "known_errors": "At 34 sites r²SCAN's search was repeated with twice the effort and another seed. Of their 50 lowest barriers, 37 stayed within 0.05 eV. The rest moved by a median of 24%, and three several-fold, mostly as the defect began in another form. At the full cutoff and with opposite finite differences, 12 hops' r²SCAN prefactors moved by 0.08 of a decade (root mean square; 20%), but the harmonic approximation itself wasn't tested. Converged again in cells eight times as large, in r²SCAN at the lower cutoff, 61 barriers moved by 0.10 eV (root mean square; 12% of their mean), and most where the defect rearranges the film widely. Nine more had saddles whose filled level lay over r²SCAN's conduction edge or within 0.3 eV of it, and at least four of those ionised. Even with their electrons kept at the defect, the nine fell by 25% on average (17% in HSE06 at those structures), and two by over 75%. At the same structures, 31 r²SCAN barriers differed in VASP by 0.05 eV (root mean square; 6%). Against the RPA at the same structures, 36 barriers of defects with H were on average 12% lower in r²SCAN, and 7 to 8% in HSE06 and DD-PBE0, while HISS's scattered by 12%. For 24 of bare vacancies, the root mean square difference was 5% in HSE06 and DD-PBE0, 10% in r²SCAN and 14% in HISS. ", "lab_check": "We found no measured barrier or rate that is known to be this defect's, so these values are unchecked. Models of films' anneals and transistors' drift that were built on like calculations have missed their tests against measurements.", "cell": {"atoms": "In36 Ga36 O108", "side_Å": 13.2, "film's_density_g/cm³": 6.02}, "site": "cell 3, site 88 (In4), an O that was chosen at random, apart from its cell's others", "charges": [{"charge": "+2", "start": {"vacant_O_site_in_the_perfect_film,_which_isn't_the_chosen_one": {"its_metals_(and_how_many_O_each_has)": "Ga at 1.84 Å (4 O), In at 2.08 Å (5 O), In at 2.10 Å (5 O)", "Bader_charge_e": -1.3, "electron's_potential_energy_over_the_mean_at_O_eV": 0.32}}, "search": "20 relaxations at neighbouring places, 44 NEBs and 51 saddles, after pooling with another search in this cell", "hops": [{"hop": "the vacancy moves", "saddles_on_the_way": 2, "film's_change": {"furthest_move": "O by 1.85 Å", "move_over_0.5_Å": "11 O, 3 Ga and 4 In", "bonds_broken": "7 In–O and 1 Ga–O", "bonds_made": "9 In–O and 4 Ga–O"}, "saddle": {"its_unstable_mode_moves_most": "O", "moving_O's_metals": "Ga at 1.78 Å (4 O), In at 2.01 Å (5 O)", "atoms_within_3.5_Å_of_the_moving_O_xyz": "O 0.00 0.00 0.00; Ga -0.73 1.16 1.13; In 0.87 -0.81 -1.62; Ga -0.63 2.02 -1.57; O -2.47 0.55 0.99; O -0.82 2.76 0.18; O 0.41 0.94 -2.70; O 0.52 -2.86 -1.03; O 2.94 -0.36 -0.88; O -0.01 1.42 2.80; O -1.78 -1.40 -2.20; In -3.12 -0.28 -0.89; O -2.36 1.42 -1.95; In -1.67 -2.30 1.95", "imaginary_wavenumber_cm⁻¹": 164}, "end": {"metals_about_the_emptied_site": "InGa2"}, "end_over_the_start_eV": {"r²SCAN": 0.5, "HSE06": 0.6, "DD-PBE0": 0.61, "HISS": 0.74, "HSE06, relaxed": 0.62}, "barrier_eV": {"r²SCAN": 1.1, "HSE06": 1.15, "DD-PBE0": 1.16, "HISS": 1.27, "HSE06, relaxed": 1.16}, "barrier's_range_across_methods": {"eV": 0.16, "percent_of_their_mean": 14}, "zero-point_change_eV": -0.03, "rates": {"100 °C": {"prefactor_THz": 10.0, "log10_of_the_rate_per_second": {"r²SCAN": -1.9, "HSE06": -2.6, "DD-PBE0": -2.6, "HISS": -4.1, "HSE06, relaxed": -2.7}, "range_in_decades": 2.2}, "250 °C": {"prefactor_THz": 9.3, "log10_of_the_rate_per_second": {"r²SCAN": 2.3, "HSE06": 1.9, "DD-PBE0": 1.8, "HISS": 0.7, "HSE06, relaxed": 1.7}, "range_in_decades": 1.6}, "400 °C": {"prefactor_THz": 8.9, "log10_of_the_rate_per_second": {"r²SCAN": 4.7, "HSE06": 4.3, "DD-PBE0": 4.3, "HISS": 3.4, "HSE06, relaxed": 4.2}, "range_in_decades": 1.2}}}, {"hop": "the vacancy moves", "saddles_on_the_way": 2, "film's_change": {"furthest_move": "O by 2.32 Å", "move_over_0.5_Å": "9 O, 5 In and 1 Ga", "bonds_broken": "8 In–O", "bonds_made": "8 In–O and 2 Ga–O"}, "saddle": {"its_unstable_mode_moves_most": "O", "moving_O's_metals": "Ga at 1.85 Å (4 O), In at 2.06 Å (5 O)", "atoms_within_3.5_Å_of_the_moving_O_xyz": "O 0.00 0.00 0.00; Ga 1.39 -1.15 0.40; In -1.97 0.05 0.60; Ga 1.17 -0.09 -2.43; O 2.27 -0.89 -1.18; O -0.60 -0.58 -2.74; O 1.91 -0.62 2.11; In 1.15 2.45 1.17; O -0.50 1.99 2.25; O -2.40 2.02 0.08; In -1.48 -2.26 -1.77; O -1.83 -0.66 2.60; O 1.45 -2.97 0.25; O -3.00 -1.29 -0.64; O 2.96 1.65 0.78", "imaginary_wavenumber_cm⁻¹": 106}, "end": {"metals_about_the_emptied_site": "In2Ga"}, "end_over_the_start_eV": {"r²SCAN": 0.33, "HSE06": 0.4, "DD-PBE0": 0.4, "HISS": 0.49, "HSE06, relaxed": 0.4}, "barrier_eV": {"r²SCAN": 1.27, "HSE06": 1.35, "DD-PBE0": 1.37, "HISS": 1.53, "HSE06, relaxed": 1.36}, "barrier's_range_across_methods": {"eV": 0.26, "percent_of_their_mean": 19}, "zero-point_change_eV": -0.05, "rates": {"100 °C": {"prefactor_THz": 370.0, "log10_of_the_rate_per_second": {"r²SCAN": -2.6, "HSE06": -3.7, "DD-PBE0": -3.9, "HISS": -6.1, "HSE06, relaxed": -3.7}, "range_in_decades": 3.6}, "250 °C": {"prefactor_THz": 330.0, "log10_of_the_rate_per_second": {"r²SCAN": 2.3, "HSE06": 1.5, "DD-PBE0": 1.3, "HISS": -0.2, "HSE06, relaxed": 1.5}, "range_in_decades": 2.5}, "400 °C": {"prefactor_THz": 320.0, "log10_of_the_rate_per_second": {"r²SCAN": 5.0, "HSE06": 4.4, "DD-PBE0": 4.2, "HISS": 3.0, "HSE06, relaxed": 4.4}, "range_in_decades": 2.0}}}, {"hop": "the vacancy moves", "saddles_on_the_way": 2, "film's_change": {"furthest_move": "O by 2.63 Å", "move_over_0.5_Å": "12 O, 3 Ga and 4 In", "bonds_broken": "8 In–O and 2 Ga–O", "bonds_made": "8 In–O and 4 Ga–O"}, "saddle": {"its_unstable_mode_moves_most": "Ga", "moving_O's_metals": "Ga at 1.80 Å (3 O), In at 2.05 Å (5 O), In at 2.52 Å (6 O)", "atoms_within_3.5_Å_of_the_moving_O_xyz": "O 0.00 0.00 0.00; Ga 0.17 1.79 0.07; In -1.52 -1.12 0.79; In 1.45 -1.99 -0.53; O 0.53 2.14 -1.65; O 0.03 -2.62 1.03; O 0.54 -1.49 -2.34; O 2.43 -1.06 1.11; O -1.96 0.32 2.22; O -2.77 -0.86 -0.97; O 0.19 2.55 1.69; In 0.89 0.58 -3.01; Ga -0.67 1.45 2.93", "imaginary_wavenumber_cm⁻¹": 109}, "end": {"metals_about_the_emptied_site": "In2Ga"}, "end_over_the_start_eV": {"r²SCAN": 1.01, "HSE06": 1.09, "DD-PBE0": 1.1, "HISS": 1.2, "HSE06, relaxed": 1.08}, "barrier_eV": {"r²SCAN": 1.54, "HSE06": 1.67, "DD-PBE0": 1.7, "HISS": 1.91, "HSE06, relaxed": 1.65}, "barrier's_range_across_methods": {"eV": 0.36, "percent_of_their_mean": 21}, "zero-point_change_eV": -0.09, "rates": {"100 °C": {"prefactor_THz": 11000.0, "log10_of_the_rate_per_second": {"r²SCAN": -4.8, "HSE06": -6.5, "DD-PBE0": -6.9, "HISS": -9.7, "HSE06, relaxed": -6.3}, "range_in_decades": 4.9}, "250 °C": {"prefactor_THz": 8100.0, "log10_of_the_rate_per_second": {"r²SCAN": 1.1, "HSE06": -0.2, "DD-PBE0": -0.5, "HISS": -2.4, "HSE06, relaxed": 0.0}, "range_in_decades": 3.5}, "400 °C": {"prefactor_THz": 7300.0, "log10_of_the_rate_per_second": {"r²SCAN": 4.3, "HSE06": 3.4, "DD-PBE0": 3.1, "HISS": 1.6, "HSE06, relaxed": 3.5}, "range_in_decades": 2.7}}, "notes": ["Its prefactor is unusually large, as the modes are much softer at the saddle. The harmonic rate may be too high, or another of its saddles may limit it."]}]}, {"charge": "0", "start": {"vacant_O_site_in_the_perfect_film": {"its_metals_(and_how_many_O_each_has)": "In at 2.14 Å (5 O), In at 2.18 Å (5 O), In at 2.23 Å (6 O), In at 2.27 Å (6 O)", "Bader_charge_e": -1.28, "electron's_potential_energy_over_the_mean_at_O_eV": -0.12}, "trapped_electrons": {"of_the_highest_filled_level": "In with 4 O has 19% (and gains 0.58 e), In with 4 O has 16% (and gains 0.49 e)", "closest_of_those_metals": "In–In at 2.94 Å, against 3.55 in the perfect film"}}, "search": "14 relaxations at neighbouring places, 20 NEBs and 25 saddles", "ionising": "It can give electrons to the conduction band. In r²SCAN the lowest such way found has its top 0.37 eV over the start. That is only an upper bound, and has no rate, since the band lies well over its true edge at this k-point. That way is lower than any hop that was found at this charge, so in r²SCAN it would probably ionise first.", "hops": [{"hop": "the vacancy moves", "saddles_on_the_way": 2, "film's_change": {"furthest_move": "O by 2.79 Å", "move_over_0.5_Å": "3 O, 3 In and 1 Ga", "bonds_broken": "8 In–O and 1 Ga–O", "bonds_made": "9 In–O and 1 Ga–O"}, "saddle": {"its_unstable_mode_moves_most": "O", "moving_O's_metals": "In at 1.97 Å (5 O), In at 2.01 Å (5 O)", "atoms_within_3.5_Å_of_the_moving_O_xyz": "O 0.00 0.00 0.00; In 1.07 0.22 -1.64; In -1.88 0.56 0.44; O -2.02 -1.02 1.80; O 2.32 -1.42 -1.02; In 1.63 1.73 1.71; O 1.35 -1.97 1.88; In 1.19 -2.93 -0.02; O -1.78 2.55 -0.55; O -0.91 -3.14 0.05; O 0.45 2.22 -2.46; In 0.36 3.31 -0.41; O -3.26 -0.11 -1.03; O 2.87 1.32 -1.31; O 3.16 0.27 1.35", "imaginary_wavenumber_cm⁻¹": 144}, "end": {"trapped_electrons": {"of_the_highest_filled_level": "In with 5 O has 22% (and gains 0.68 e), In with 5 O has 16% (and gains 0.44 e)", "closest_of_those_metals": "In–In at 3.19 Å, against 3.85 in the perfect film"}, "metals_about_the_emptied_site": "In3"}, "end_over_the_start_eV": {"r²SCAN": -0.45, "HSE06": -0.36, "DD-PBE0": -0.37, "HISS": -0.38, "HSE06, relaxed": -0.38}, "barrier_eV": {"r²SCAN": 1.6, "HSE06": 1.67, "DD-PBE0": 1.7, "HISS": 1.79, "HSE06, relaxed": 1.66}, "barrier's_range_across_methods": {"eV": 0.19, "percent_of_their_mean": 11}, "zero-point_change_eV": -0.04, "rates": {"100 °C": {"prefactor_THz": 140.0, "log10_of_the_rate_per_second": {"HSE06": -8.4, "DD-PBE0": -8.8, "HISS": -10.0, "HSE06, relaxed": -8.2}, "range_in_decades": 1.8}, "250 °C": {"prefactor_THz": 130.0, "log10_of_the_rate_per_second": {"HSE06": -1.9, "DD-PBE0": -2.3, "HISS": -3.1, "HSE06, relaxed": -1.8}, "range_in_decades": 1.3}, "400 °C": {"prefactor_THz": 130.0, "log10_of_the_rate_per_second": {"HSE06": 1.6, "DD-PBE0": 1.4, "HISS": 0.7, "HSE06, relaxed": 1.7}, "range_in_decades": 1.0}}, "notes": ["At the saddle, in r²SCAN, the highest filled level lies over the conduction edge or within 0.3 eV of it, so in a larger cell the band may take its electrons."]}]}], "note_on_the_runs": "A run of rough relaxations has up to four, with the time of all and the steps of the longest.", "run_times": ["rough r²SCAN relaxations of a search, in our DFT code, 11 runs (179 atoms): 85 to 518 s each on 8 vCPUs (AMD EPYC, Intel Xeon).", "rough r²SCAN bands, with their saddles and descents, in our DFT code, 64 runs (179 atoms): 158 to 2,086 s each on 8 vCPUs (AMD EPYC, AMD EPYC 9755, Intel Xeon).", "a rough r²SCAN saddle and its descents, in our DFT code, 2 runs (179 atoms): 431 to 587 s each on 4 vCPUs (AMD EPYC, AMD EPYC 9755).", "r²SCAN saddle search and single point, in our DFT code, 5 runs (179 atoms): 357 to 441 s each on 8 vCPUs (AMD EPYC, AMD EPYC 9755, Intel Xeon).", "single points in HSE06, DD-PBE0, HISS, with the search for lower states, in our DFT code, 3 runs (179 atoms): 40 to 51 s each on one H100.", "HSE06 saddle search and single point, in our DFT code, 2 runs (179 atoms): 29 to 34 s each on one H100.", "r²SCAN relaxation and single point, in our DFT code, 4 runs (179 atoms): 176 to 337 s each on 8 vCPUs (AMD EPYC).", "single points in HSE06, DD-PBE0, HISS, with the search for lower states, in our DFT code, 5 runs (179 atoms): 43 to 108 s each on one H200.", "HSE06 relaxation and single point, in our DFT code, 3 runs (179 atoms): 23 to 31 s each on one H200.", "the whole cell's rough r²SCAN force constants, by finite differences, in our DFT code, 3 runs (179 atoms): 185 to 217 s each on one H100.", "HSE06 relaxation and single point, in our DFT code (179 atoms): 30 s on one H100.", "HSE06 saddle search and single point, in our DFT code, 2 runs (179 atoms): 36 to 41 s each on one H200.", "the whole cell's rough r²SCAN force constants, by finite differences, in our DFT code, 3 runs (179 atoms): 179 to 212 s each on one H200."]}